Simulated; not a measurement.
{"material": "P6₃/mmc Hf(10-10) on C2/c Y₂SiO₅(20-1)", "family": "metals on semiconductors and insulators", "design": {"substrate": "Y2SiO5", "film": "Hf", "fit": 1}, "method": "One abrupt interface between two stoichiometric slabs in vacuum, at 0 K, with the film strained to the substrate. Indices are on the axes of each space group's standard setting. Each crystal was relaxed beforehand in r²SCAN+rVV10 in VASP. The learned potential PET-MAD ranked its faces and endings, and with D3 chose the arrangement, and but for magnetic metals and some other magnets set the film's thinning and inner displacements and each slab's far face, which DFT holds as they are. r²SCAN+rVV10 in our DFT code (PAW, 480 eV, dipole correction) relaxed up to 6 Å on each side of the interface, and the same atoms of each slab alone, for up to three pairs of endings. The values are those of the pair with the highest work of separation less the cost of its two cuts, which is the potential's less what the bare slabs gain in DFT. Band edges are those of the unstrained bulk crystals in HSE06, plus any spin–orbit shift from r²SCAN in VASP, lined up by the atoms' potentials in each slab's middle, and followed to the interface along any field there.", "check_against_measurements": {"summary": "The barriers were compared with published measurements on 249 pairs, whatever face was measured and with a pair's two barriers related by its measured gap, and were 0.45 eV off for electrons and 0.53 for holes (root mean square), with the largest misses on wide gaps. Their differences between two substrates under one metal beat predicting none, though for electrons only narrowly without the gaps of over 5 eV, but those between two metals on one substrate didn't: they were 0.44 eV off against 0.38, though 70% of those measured at 0.2 eV or more had the right sign. The works were compared with those of 62 pairs, mostly from liquid drops on ceramics or glass and then raised by 28% (the median by which the solid metals' calculated surface energies exceed their liquids' measured surface tensions), and were 0.76 J/m² too high on average, most of all on nitrides, SiC and diamond, and their differences were worse than predicting none (1.04 against 0.54 J/m²). The dipole is unchecked. Where two metals' barriers were calculated to differ by 0.65 eV or more, the measured difference was typically a third of that, so a ranking of metals is the calculation's, and may not hold in real contacts. The 25 electron barriers that were calculated at 0.6 eV or less, with 1.5 eV or more for holes, were 0.5 eV too low on average. About a fifth of the library was added after this comparison: most of its magnets, ordered alloys and semimetals, every crystal of over 24 atoms, and those with Pr, Nd or a noble gas. Eleven electron barriers with those metals, seven of them Cr's, were then 0.77 eV off, or 0.43 without Cr on BN, which was 2.2 eV too low. Three more were stopped unfinished.", "properties": {"electron barrier": {"bar": "missed, with an error in a change of substrate of 0.63 eV, against a bar of 0.40 and 1.31 for predicting no change", "least_change_taken_as_resolved": "0.65 eV"}, "hole barrier": {"bar": "missed, with an error in a change of substrate of 0.80 eV, against a bar of 0.40 and 1.71 for predicting no change", "least_change_taken_as_resolved": "0.8 eV"}}, "failed": {"a barrier's change between two metals on one substrate": "an error of 0.44 eV, against a bar of 0.40 and 0.38 for predicting no change", "work of separation": "an error in a change of 1.04 J/m², against a bar of 0.45 and 0.54 for predicting no change"}}, "known_limit": "Against measurements of liquid metals on crystals with a gap, this method's works of separation did worse than predicting no change. They are those of ideal, clean faces, and can be many times the measured ones, above all on diamond, SiC and nitrides. Our DFT code often warns that a k-mesh, which is shifted off Γ, lacks the crystal's symmetry. For 107 bulk crystals with that warning, the HSE06 gaps were within 0.1 eV of VASP's. Its effect on the slabs is untested.", "warnings": ["Only those faces of Y₂SiO₅ that have small cells were tried, so it may have one of lower energy.", "Nothing tests how far the two crystals would react in time, or whether this interface could be grown. Other faces, endings or oxygen contents can give very different values."], "substrate": {"formula": "Y2SiO5", "space_group": "C2/c", "lattice_lengths_A": [14.412, 6.704, 10.377], "face": "(20-1)", "cells_in_the_ending": 1, "outer_planes_before_relaxing": "O, YO at 1.0 Å, YSiO₂ at 1.5 Å, O at 1.6 Å", "on_the_relaxed_bare_face": "each element's outermost atom lies at a depth of 0.0 Å for O, 0.9 Å for Y and 1.1 Å for Si", "hse06_gap_eV": 6.56, "r2scan_rvv10_gap_without_spin_orbit_coupling_eV": 5.42, "spin_orbit_coupling_included": true, "bare_ionisation_energy_eV": 7.45, "bare_electron_affinity_eV": 0.89}, "film": {"formula": "Hf", "space_group": "P6_3/mmc", "lattice_lengths_A": [3.183, 3.183, 5.022], "face": "(10-10)", "cells_in_the_ending": 1, "outer_planes_before_relaxing": "Hf, Hf at 0.9 Å, Hf at 2.8 Å", "note": "The lattice lengths are the unstrained crystal's, and the bare levels the strained film's.", "bare_work_function_eV": 3.77}, "fit": "8 cells of Hf(10-10) on 2 of Y₂SiO₅(20-1), with [0001] along [112], in 119.8 Å² and 272 atoms; the film is strained by −1.4% and −5.0% in the plane and +2.8% along its normal", "values": {"electron_barrier_eV": 1.47, "hole_barrier_eV": 5.09, "work_of_separation_J_per_m2": 1.75, "shortest_distance_across_A": 2.06, "interface_dipole_eV": 1.41}, "standard_errors": {}, "definitions": {"electron_barrier_eV": "The substrate's conduction edge less the Fermi level.", "hole_barrier_eV": "The Fermi level less the substrate's valence edge.", "work_of_separation_J_per_m2": "The energy to part the interface into two relaxed slabs, with the film still strained.", "shortest_distance_across_A": "The shortest distance between an atom of the substrate and one of the film.", "interface_dipole_eV": "How far joining raises the film's levels against the substrate's, from where a common vacuum level puts them."}, "search": ["the learned potential PET-MAD, with D3's dispersion, relaxed 32 placings, and has a work of separation of 1.84 J/m² for this one", "Y₂SiO₅ ends, before relaxing and in one cell of its face, in O, YO at 1.0 Å, YSiO₂ at 1.5 Å, O at 1.6 Å", "Hf ends, before relaxing and in one cell of its face, in Hf, Hf at 0.9 Å, Hf at 2.8 Å"], "other_endings": [], "bonding": "shortest distance across 2.06 Å (Hf–O, the film's atom first); contacts within 1.17 times their covalent radii and 0.7 Å of both atoms' shortest: Hf–O 10.8 per nm² at 2.06–2.75 Å, Hf–Y 4.2 per nm² at 3.23–4.18 Å", "structure": {"cell_A": [[3.352, 8.938, 0.0], [-13.408, 0.0, 0.0], [0.0, 0.0, 48.0]], "symbols": "O O Y O Si Y O O O O Y Si O Y O O O O Y O Si Y O O O O Y Si O Y O O O O Y O Si Y O O O O Y Si O Y O O O O Y O Si Y O O O O Y Si O Y O O O O Y O Si Y O O O O Y Si O Y O O O O Y O Si Y O O O O Y Si O Y O O O O Y O Si Y O O O O Y Si O Y O O O O Y O Si Y O O O O Y Si O Y O O O O Y O Si Y O O O O Y Si O Y O O O O Y O Si Y O O O O Y Si O Y O O O O Y O Si Y O O O O Y Si O Y O O O O Y O Si Y O O O O Y Si O Y O O Hf Hf Hf Hf Hf Hf Hf Hf Hf Hf Hf Hf Hf Hf Hf Hf Hf Hf Hf Hf Hf Hf Hf Hf Hf Hf Hf Hf Hf Hf Hf Hf Hf Hf Hf Hf Hf Hf Hf Hf Hf Hf Hf Hf Hf Hf Hf Hf Hf Hf Hf Hf Hf Hf Hf Hf Hf Hf Hf Hf Hf Hf Hf Hf Hf Hf Hf Hf Hf Hf Hf Hf Hf Hf Hf Hf Hf Hf Hf Hf", "substrate_atoms": 192, "positions_from_the_learned_potential_A": [[-3.57, 0.92, 6.8], [-6.35, 5.81, 7.36], [-8.45, 5.24, 7.74], [-8.47, 7.51, 7.76], [-3.95, 1.95, 7.96], [-6.34, 7.99, 7.93], [-4.18, 8.72, 8.18], [-3.12, 3.39, 7.84], [-3.52, 6.13, 8.78], [-3.28, 1.19, 9.29], [-1.08, 1.94, 8.82], [-9.75, 7.71, 8.75], [-5.48, 2.35, 8.43], [-5.26, 4.76, 8.91], [-7.47, 4.15, 9.29], [-5.9, 6.86, 9.91], [-9.22, 8.21, 10.2], [-7.32, 1.83, 10.86], [-4.99, 1.26, 11.0], [-5.25, 3.86, 11.18], [-6.11, 7.22, 11.46], [-7.52, 4.04, 11.53], [-2.87, 4.97, 11.63], [-6.78, 8.68, 11.74], [-3.34, 2.42, 12.09], [-7.14, 6.15, 12.12], [-9.21, 7.12, 12.2], [-3.96, 3.92, 12.22], [-4.77, 7.29, 12.41], [-1.64, 0.92, 12.61], [-6.06, 0.38, 12.81], [-7.69, 2.97, 13.48], [-4.33, 4.36, 13.73], [-2.7, 6.96, 14.39], [-4.99, 6.41, 14.6], [-1.41, 0.04, 14.79], [-7.32, 3.41, 14.99], [-5.86, 0.22, 15.0], [-3.79, 1.18, 15.09], [-6.7, 4.91, 15.12], [-6.71, 7.56, 15.62], [-6.27, 2.36, 15.65], [-4.2, 3.32, 15.74], [-2.74, 0.13, 15.76], [-1.94, 3.5, 15.95], [-8.41, 6.06, 16.15], [-4.0, 5.52, 16.35], [-9.07, 8.11, 17.02], [-2.37, 0.57, 17.27], [-4.0, 3.16, 17.93], [-1.71, 2.62, 18.14], [-8.64, 5.18, 18.33], [-9.44, 8.55, 18.53], [-4.2, 5.36, 18.54], [-6.27, 6.33, 18.63], [-6.71, 1.12, 18.66], [-6.7, 3.77, 19.16], [-3.79, 7.5, 19.19], [-5.86, 8.47, 19.28], [-7.32, 5.27, 19.3], [-8.12, 8.64, 19.49], [-4.99, 2.27, 19.68], [-2.7, 1.73, 19.89], [-4.33, 4.32, 20.56], [-7.69, 5.71, 20.8], [-6.06, 8.31, 21.47], [-8.35, 7.76, 21.68], [-4.77, 1.39, 21.87], [-3.96, 4.77, 22.04], [-2.51, 1.54, 22.08], [-7.15, 2.56, 22.04], [-3.34, 6.27, 22.2], [-6.75, 0.01, 22.66], [-2.96, 3.72, 22.8], [-7.57, 4.68, 22.77], [-6.14, 1.51, 22.74], [-5.31, 4.89, 22.97], [-5.05, 7.44, 23.18], [-7.3, 6.89, 23.42], [-2.48, 0.32, 24.08], [-5.81, 2.02, 24.23], [-7.21, 4.54, 24.97], [-4.99, 3.96, 25.05], [-5.19, 6.41, 25.36], [-2.8, 0.72, 25.6], [-7.53, 6.71, 25.55], [-2.91, 7.65, 25.68], [-3.46, 2.21, 25.57], [-3.08, 5.09, 26.22], [-7.1, 8.79, 26.13], [-5.88, 0.89, 26.12], [-3.89, 6.54, 26.3], [-1.43, 0.79, 26.5], [-1.65, 3.21, 26.37], [-5.91, 3.07, 26.85], [-4.24, 6.64, 27.88], [-10.28, 0.92, 6.8], [0.35, 5.81, 7.36], [-1.75, 5.24, 7.74], [-1.77, 7.51, 7.76], [-10.65, 1.95, 7.96], [0.36, 7.99, 7.93], [2.53, 8.72, 8.18], [-9.82, 3.39, 7.84], [-10.23, 6.13, 8.78], [-9.98, 1.19, 9.29], [-7.79, 1.94, 8.82], [-3.04, 7.71, 8.75], [-12.18, 2.35, 8.43], [1.45, 4.76, 8.91], [-0.76, 4.15, 9.29], [0.81, 6.86, 9.91], [-2.51, 8.21, 10.2], [-0.61, 1.83, 10.86], [-11.69, 1.26, 11.0], [-11.96, 3.86, 11.18], [0.59, 7.22, 11.46], [-0.81, 4.04, 11.53], [-9.57, 4.97, 11.63], [-0.07, 8.68, 11.74], [-10.05, 2.42, 12.09], [-0.44, 6.15, 12.12], [-2.5, 7.12, 12.2], [-10.67, 3.92, 12.22], [1.94, 7.29, 12.41], [-8.35, 0.92, 12.61], [-12.76, 0.38, 12.81], [-0.98, 2.97, 13.48], [-11.04, 4.36, 13.73], [-9.41, 6.96, 14.39], [1.71, 6.41, 14.6], [-8.12, 0.04, 14.79], [-0.61, 3.41, 14.99], [-12.56, 0.22, 15.0], [-10.49, 1.18, 15.09], [0.01, 4.91, 15.12], [-0.01, 7.56, 15.62], [0.44, 2.36, 15.65], [-10.9, 3.32, 15.74], [-9.44, 0.13, 15.76], [-8.64, 3.5, 15.95], [-1.71, 6.06, 16.15], [-10.7, 5.52, 16.35], [-2.37, 8.11, 17.02], [-9.07, 0.57, 17.27], [-10.7, 3.16, 17.93], [-8.41, 2.62, 18.14], [-1.94, 5.18, 18.33], [-2.74, 8.55, 18.53], [-10.9, 5.36, 18.54], [0.44, 6.33, 18.63], [-0.01, 1.12, 18.66], [0.01, 3.77, 19.16], [-10.49, 7.5, 19.19], [0.85, 8.47, 19.28], [-0.61, 5.27, 19.3], [-1.41, 8.64, 19.49], [-11.7, 2.27, 19.68], [-9.41, 1.73, 19.89], [-11.04, 4.32, 20.56], [-0.98, 5.71, 20.8], [0.65, 8.31, 21.47], [-1.64, 7.76, 21.68], [-11.47, 1.39, 21.87], [-10.66, 4.73, 22.06], [-9.21, 1.57, 22.05], [-0.45, 2.5, 22.31], [-10.0, 6.21, 22.24], [-10.06, 8.89, 22.74], [-9.65, 3.67, 22.79], [-0.85, 4.67, 22.78], [-12.77, 1.43, 22.89], [1.42, 4.84, 23.03], [1.62, 7.34, 23.18], [-0.68, 6.82, 23.51], [-8.95, 0.76, 24.21], [-12.33, 1.83, 24.4], [-0.55, 4.46, 24.98], [-11.72, 3.89, 25.17], [1.43, 6.48, 25.47], [-9.41, 1.01, 25.75], [-0.85, 6.55, 25.74], [-9.59, 7.69, 25.67], [-10.18, 2.41, 26.23], [-9.83, 5.12, 25.87], [-0.53, 8.72, 26.4], [-12.47, 0.81, 26.55], [-10.55, 6.53, 26.24], [-8.04, 1.16, 26.68], [-8.19, 3.7, 26.74], [0.54, 3.0, 26.94], [-10.74, 6.74, 27.85], [-8.18, 4.25, 41.2], [-7.55, 1.46, 40.15], [-6.72, 3.68, 38.41], [-6.08, 0.89, 37.31], [-8.18, 4.24, 35.55], [-7.55, 1.45, 34.5], [-6.74, 3.7, 32.72], [-6.01, 1.06, 31.49], [-8.2, 4.14, 29.95], [-7.75, 1.25, 28.91], [-6.51, 8.72, 41.2], [-5.87, 5.92, 40.15], [-5.04, 8.15, 38.41], [-4.41, 5.36, 37.31], [-6.5, 8.71, 35.55], [-5.88, 5.92, 34.5], [-4.96, 8.12, 32.68], [-4.45, 5.15, 31.41], [-6.65, 8.76, 30.02], [-6.03, 6.02, 28.92], [-11.11, 5.37, 41.2], [-10.48, 2.57, 40.15], [-9.65, 4.8, 38.41], [-9.02, 2.01, 37.31], [-11.11, 5.36, 35.55], [-10.48, 2.57, 34.5], [-9.63, 4.79, 32.73], [-9.06, 1.97, 31.76], [-11.15, 5.4, 29.68], [-10.55, 2.57, 28.86], [-12.79, 0.9, 41.2], [-8.81, 7.04, 40.15], [-11.33, 0.33, 38.41], [-7.34, 6.48, 37.31], [-12.79, 0.89, 35.55], [-8.81, 7.03, 34.5], [-11.35, 0.33, 32.79], [-7.35, 6.49, 31.71], [-12.84, 0.88, 30.05], [-8.81, 7.0, 28.99], [-0.64, 6.48, 41.2], [-0.01, 3.69, 40.15], [0.83, 5.92, 38.41], [-11.95, 3.13, 37.31], [-0.64, 6.47, 35.55], [-0.01, 3.68, 34.5], [0.8, 5.93, 32.74], [-11.91, 3.17, 31.66], [-0.53, 6.45, 29.93], [0.01, 3.63, 28.9], [-2.32, 2.02, 41.2], [1.67, 8.16, 40.15], [-0.85, 1.45, 38.41], [-10.27, 7.59, 37.31], [-2.31, 2.0, 35.55], [1.67, 8.15, 34.5], [-0.83, 1.46, 32.75], [-10.31, 7.52, 31.66], [-2.56, 2.24, 29.83], [1.73, 8.57, 28.63], [-3.57, 7.6, 41.2], [-2.94, 4.81, 40.15], [-2.11, 7.04, 38.41], [-1.47, 4.24, 37.31], [-3.57, 7.59, 35.55], [-2.94, 4.8, 34.5], [-2.12, 7.08, 32.64], [-1.47, 4.25, 31.68], [-3.58, 7.6, 29.95], [-2.82, 5.02, 28.7], [-5.25, 3.13, 41.2], [-4.62, 0.34, 40.15], [-3.78, 2.57, 38.41], [0.2, 8.71, 37.31], [-5.25, 3.12, 35.55], [-4.62, 0.33, 34.5], [-3.75, 2.55, 32.75], [0.3, 8.74, 31.57], [-5.41, 3.04, 28.85], [-4.53, 0.14, 28.91]], "relaxed_positions_A": [[-3.57, 0.92, 6.8], [-6.35, 5.81, 7.36], [-8.45, 5.24, 7.74], [-8.47, 7.51, 7.76], [-3.95, 1.95, 7.96], [-6.34, 7.99, 7.93], [-4.18, 8.72, 8.18], [-3.12, 3.39, 7.84], [-3.52, 6.13, 8.78], [-3.28, 1.19, 9.29], [-1.08, 1.94, 8.82], [-9.75, 7.71, 8.75], [-5.48, 2.35, 8.43], [-5.26, 4.76, 8.91], [-7.47, 4.15, 9.29], [-5.9, 6.86, 9.91], [-9.22, 8.21, 10.2], [-7.32, 1.83, 10.86], [-4.99, 1.26, 11.0], [-5.25, 3.86, 11.18], [-6.11, 7.22, 11.46], [-7.52, 4.04, 11.53], [-2.87, 4.97, 11.63], [-6.78, 8.68, 11.74], [-3.34, 2.42, 12.09], [-7.14, 6.15, 12.12], [-9.21, 7.12, 12.2], [-3.96, 3.92, 12.22], [-4.77, 7.29, 12.41], [-1.64, 0.92, 12.61], [-6.06, 0.38, 12.81], [-7.69, 2.97, 13.48], [-4.33, 4.36, 13.73], [-2.7, 6.96, 14.39], [-4.99, 6.41, 14.6], [-1.41, 0.04, 14.79], [-7.32, 3.41, 14.99], [-5.86, 0.22, 15.0], [-3.79, 1.18, 15.09], [-6.7, 4.91, 15.12], [-6.71, 7.56, 15.62], [-6.27, 2.36, 15.65], [-4.2, 3.32, 15.74], [-2.74, 0.13, 15.76], [-1.94, 3.5, 15.95], [-8.41, 6.06, 16.15], [-4.0, 5.52, 16.35], [-9.07, 8.11, 17.02], [-2.37, 0.57, 17.27], [-4.0, 3.16, 17.93], [-1.71, 2.62, 18.14], [-8.64, 5.18, 18.33], [-9.44, 8.55, 18.53], [-4.2, 5.36, 18.54], [-6.27, 6.33, 18.63], [-6.71, 1.12, 18.66], [-6.7, 3.77, 19.16], [-3.79, 7.5, 19.19], [-5.86, 8.47, 19.28], [-7.32, 5.27, 19.3], [-8.12, 8.64, 19.49], [-4.99, 2.27, 19.68], [-2.7, 1.73, 19.89], [-4.33, 4.32, 20.56], [-7.69, 5.71, 20.8], [-6.06, 8.31, 21.47], [-8.35, 7.76, 21.68], [-4.77, 1.39, 21.87], [-3.96, 4.78, 22.05], [-2.5, 1.54, 22.11], [-7.15, 2.56, 21.96], [-3.35, 6.29, 22.18], [-6.76, 0.03, 22.64], [-2.93, 3.73, 22.75], [-7.55, 4.67, 22.8], [-6.15, 1.54, 22.72], [-5.3, 4.89, 22.98], [-5.05, 7.45, 23.22], [-7.31, 6.89, 23.38], [-2.48, 0.34, 24.08], [-5.87, 2.07, 24.2], [-7.24, 4.56, 24.97], [-5.04, 3.97, 25.11], [-5.24, 6.45, 25.35], [-2.82, 0.72, 25.6], [-7.56, 6.76, 25.54], [-2.95, 7.65, 25.63], [-3.51, 2.2, 25.57], [-3.15, 5.09, 26.16], [-7.12, 8.81, 26.12], [-5.88, 0.89, 26.09], [-3.92, 6.55, 26.28], [-1.47, 0.76, 26.52], [-1.7, 3.22, 26.4], [-5.96, 3.11, 26.89], [-4.29, 6.6, 27.86], [-10.28, 0.92, 6.8], [0.35, 5.81, 7.36], [-1.75, 5.24, 7.74], [-1.77, 7.51, 7.76], [-10.65, 1.95, 7.96], [0.36, 7.99, 7.93], [2.53, 8.72, 8.18], [-9.82, 3.39, 7.84], [-10.23, 6.13, 8.78], [-9.98, 1.19, 9.29], [-7.79, 1.94, 8.82], [-3.04, 7.71, 8.75], [-12.18, 2.35, 8.43], [1.45, 4.76, 8.91], [-0.76, 4.15, 9.29], [0.81, 6.86, 9.91], [-2.51, 8.21, 10.2], [-0.61, 1.83, 10.86], [-11.69, 1.26, 11.0], [-11.96, 3.86, 11.18], [0.59, 7.22, 11.46], [-0.81, 4.04, 11.53], [-9.57, 4.97, 11.63], [-0.07, 8.68, 11.74], [-10.05, 2.42, 12.09], [-0.44, 6.15, 12.12], [-2.5, 7.12, 12.2], [-10.67, 3.92, 12.22], [1.94, 7.29, 12.41], [-8.35, 0.92, 12.61], [-12.76, 0.38, 12.81], [-0.98, 2.97, 13.48], [-11.04, 4.36, 13.73], [-9.41, 6.96, 14.39], [1.71, 6.41, 14.6], [-8.12, 0.04, 14.79], [-0.61, 3.41, 14.99], [-12.56, 0.22, 15.0], [-10.49, 1.18, 15.09], [0.01, 4.91, 15.12], [-0.01, 7.56, 15.62], [0.44, 2.36, 15.65], [-10.9, 3.32, 15.74], [-9.44, 0.13, 15.76], [-8.64, 3.5, 15.95], [-1.71, 6.06, 16.15], [-10.7, 5.52, 16.35], [-2.37, 8.11, 17.02], [-9.07, 0.57, 17.27], [-10.7, 3.16, 17.93], [-8.41, 2.62, 18.14], [-1.94, 5.18, 18.33], [-2.74, 8.55, 18.53], [-10.9, 5.36, 18.54], [0.44, 6.33, 18.63], [-0.01, 1.12, 18.66], [0.01, 3.77, 19.16], [-10.49, 7.5, 19.19], [0.85, 8.47, 19.28], [-0.61, 5.27, 19.3], [-1.41, 8.64, 19.49], [-11.7, 2.27, 19.68], [-9.41, 1.73, 19.89], [-11.04, 4.32, 20.56], [-0.98, 5.71, 20.8], [0.65, 8.31, 21.47], [-1.64, 7.76, 21.68], [-11.47, 1.39, 21.87], [-10.66, 4.74, 22.07], [-9.21, 1.57, 22.08], [-0.44, 2.5, 22.27], [-10.02, 6.23, 22.21], [-10.06, 8.9, 22.72], [-9.61, 3.68, 22.75], [-0.83, 4.67, 22.81], [-12.77, 1.45, 22.9], [1.43, 4.83, 23.04], [1.62, 7.35, 23.22], [-0.69, 6.83, 23.48], [-8.97, 0.78, 24.21], [-12.35, 1.86, 24.4], [-0.59, 4.47, 24.97], [-11.78, 3.9, 25.27], [1.4, 6.49, 25.45], [-9.42, 1.03, 25.76], [-0.88, 6.54, 25.75], [-9.62, 7.72, 25.65], [-10.19, 2.43, 26.24], [-9.84, 5.14, 25.81], [-0.56, 8.7, 26.35], [-12.5, 0.82, 26.6], [-10.56, 6.54, 26.21], [-8.05, 1.17, 26.67], [-8.22, 3.78, 26.79], [0.47, 2.98, 26.91], [-10.75, 6.74, 27.82], [-8.18, 4.24, 41.21], [-7.55, 1.45, 40.17], [-6.72, 3.67, 38.43], [-6.09, 0.88, 37.33], [-8.18, 4.23, 35.56], [-7.55, 1.44, 34.52], [-6.73, 3.7, 32.75], [-6.08, 1.03, 31.54], [-8.23, 4.11, 30.02], [-7.67, 1.21, 28.85], [-6.51, 8.71, 41.21], [-5.88, 5.91, 40.17], [-5.04, 8.14, 38.43], [-4.41, 5.35, 37.33], [-6.51, 8.7, 35.56], [-5.88, 5.91, 34.52], [-4.98, 8.1, 32.68], [-4.46, 5.16, 31.44], [-6.62, 8.78, 30.02], [-6.08, 5.96, 28.94], [-11.12, 5.36, 41.21], [-10.49, 2.56, 40.17], [-9.65, 4.79, 38.43], [-9.02, 2.0, 37.33], [-11.12, 5.35, 35.56], [-10.49, 2.56, 34.52], [-9.65, 4.8, 32.73], [-9.04, 1.96, 31.84], [-11.22, 5.46, 29.62], [-10.58, 2.57, 28.87], [-12.79, 0.89, 41.21], [-8.81, 7.03, 40.17], [-11.33, 0.32, 38.43], [-7.34, 6.47, 37.33], [-12.79, 0.88, 35.56], [-8.81, 7.02, 34.52], [-11.35, 0.31, 32.79], [-7.35, 6.48, 31.7], [-12.87, 0.9, 30.03], [-8.83, 6.97, 29.02], [-0.64, 6.47, 41.21], [-0.01, 3.68, 40.17], [0.82, 5.91, 38.43], [-11.95, 3.12, 37.33], [-0.64, 6.46, 35.56], [-0.01, 3.67, 34.52], [0.78, 5.91, 32.74], [-11.9, 3.16, 31.67], [-0.62, 6.42, 29.92], [0.05, 3.61, 28.89], [-2.32, 2.01, 41.21], [1.66, 8.15, 40.17], [-0.85, 1.44, 38.43], [-10.28, 7.59, 37.33], [-2.32, 2.0, 35.56], [1.66, 8.14, 34.52], [-0.83, 1.44, 32.74], [-10.32, 7.52, 31.66], [-2.52, 2.21, 29.9], [1.69, 8.58, 28.62], [-3.58, 7.59, 41.21], [-2.94, 4.8, 40.17], [-2.11, 7.03, 38.43], [-1.48, 4.23, 37.33], [-3.57, 7.58, 35.56], [-2.95, 4.79, 34.52], [-2.14, 7.08, 32.64], [-1.48, 4.24, 31.73], [-3.64, 7.56, 29.84], [-2.91, 4.95, 28.76], [-5.25, 3.12, 41.21], [-4.62, 0.33, 40.17], [-3.79, 2.56, 38.43], [0.2, 8.7, 37.33], [-5.25, 3.11, 35.56], [-4.62, 0.32, 34.52], [-3.77, 2.54, 32.74], [0.28, 8.71, 31.59], [-5.48, 3.01, 28.88], [-4.62, 0.18, 28.98]], "largest_force_eV_per_A": 0.068}, "run_times": ["structure search with the learned potential PET-MAD and D3 (272 atoms): 913 s on 16 vCPUs (Intel Xeon).", "r²SCAN+rVV10 potentials and edges of a bulk crystal in our DFT code (32 atoms): 22 s on 16 vCPUs (Intel Xeon).", "HSE06 band edges of a bulk crystal in our DFT code (32 atoms): 7 s on 60 vCPUs (AMD EPYC).", "r²SCAN+rVV10 relaxation of a slab in our DFT code, 3 runs (80 to 272 atoms): 160 to 1,688 s each on 16 vCPUs (Intel Xeon).", "r²SCAN+rVV10 single point of a slab in our DFT code, 2 runs (192 to 272 atoms): 240 to 940 s each on 60 vCPUs (AMD EPYC, Intel Xeon).", "r²SCAN+rVV10 single point of a slab in our DFT code (80 atoms): 394 s on 16 vCPUs (Intel Xeon)."]}